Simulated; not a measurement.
{"reaction": "MoO2F2 + HCl → MoO(OH)ClF2", "what": "Addition in the gas: the H–Cl bond of HCl adds across Mo=O, with Cl going to Mo.", "about": "One reaction of two uncharged molecules in the gas. The first is a precursor for atomic layer or chemical vapour deposition, a fragment of one or the product of its earlier exchanges, and the other a co-reactant, etchant, by-product or radical that it may meet. Such reactions run where doses overlap, and are only analogues of those on a surface. The reaction was listed by rule, so the same pair may react faster in another way, and its molecules may never have been made. Each is taken as a monomer, though some, such as BH3 and many of Al's, dimerise. Formulas show which atoms are joined, and no multiple bonds.", "method": {"program": "PySCF 2.15.1, in Gaussian basis sets with density fitting. Elements beyond Kr have scalar-relativistic core potentials, and lighter ones no relativity.", "search": "The learned potential OrbMol-v2 searched each molecule's shapes, conformers and spins. It sought the path from random guesses with the bonds half made, and by drawing the free molecules together, and followed each saddle down on both sides. Isomers of one complex are taken to interconvert freely.", "structures": "The lowest few forms of each molecule and the lowest path's saddles were relaxed in ωB97X-D3(BJ), in def2-TZVP with def2-SVP on C and H. So were that path's intermediates, and the reactants' complex and the deepest one where the potential binds them by over 34 kJ/mol, in one whole spin. That functional also gave the harmonic vibrations (by finite differences), the dipoles, the Mayer bond orders and the Hirshfeld charges, whose free atoms are spherical, spin-restricted Hartree–Fock ones.", "energies": "Single points on those structures in def2-TZVPD, with no counterpoise correction. ωB97M-V is the main method, and each molecule has the spin that is lowest in it. Open shells are unrestricted, and so is a singlet saddle, pair's complex or molecule with a partly filled d shell, where ωB97X-D3(BJ) finds that lower. Those states were tested for stability only in that functional, from which the others start. The d⁰ molecules of Cr, Ru and Os were tested too, unless a doubt says otherwise, but are taken as open shells only where all four functionals prefer that by 8 kJ/mol or more, since exact exchange favours it. Other singlet molecules are restricted and untested. r²SCAN has no exact exchange, and usually puts barriers too low. Spin–orbit coupling is left out, but for the levels of free O, OH and halogen atoms, which are from separate first-order PBE0 runs in our DFT code.", "CCSD(T)": "On restricted Hartree–Fock orbitals with a frozen core, in def2-TZVPP, plus MP2's change on going to def2-QZVPP. It isn't extrapolated to a complete basis. Transition metals' outer s and p shells, and the d shells of Ga to Br and In to I, are correlated in these valence bases with no counterpoise correction, which overbinds their saddles and complexes (by up to 26 kJ/mol, or 39%, in a few tests in MP2).", "thermal_terms": "Ideal gases at 1 bar, of rigid rotors with unscaled harmonic vibrations, each in one conformer. The entropy of modes under about 100 cm⁻¹ is damped by Grimme's formula. All the methods share these terms.", "rates": "Transition-state theory from the free reactants over each saddle, with Eckart's tunnelling. That is in series with their meeting, as hard spheres 5 Å across, and with the products' parting, by detailed balance with such a meeting (or for a single product, with its falling apart at kT/h). They're forward rates, in the limit of high pressure, with any complex in a steady state. An error of 10 kJ/mol changes one eightfold at 300 °C. The shared entropies' error can be tenfold too, and isn't in the spread."}, "known_errors": ["Against measurements on small molecules, ωB97M-V missed three of our five marks. Its reaction enthalpies are off by 7 kJ/mol on average (8%) in 27 cases with no transition metal, which passed, and by 20 (24%) in 14 with one, which missed. Its 16 rates of abstraction are off threefold on average, which passed. Its 12 other rates are off twentyfold, and their changes between like cases by 106%, which missed. The worst are its only two of transition metals: Ti(NMe2)4 with NH3 is ten million times too slow, for no known reason, and Fe(CO)4 with H2, which changes spin, 20,000 times too fast. Its 20 activation energies are off by 7 kJ/mol (42%), which missed. In that order CCSD(T), which lacks that Ti case, is off by 6%, 16%, elevenfold, eightfold and 21%. Four more cases have no calculated rate. Nearly all the rates are of silanes and germanes, and none is of Mo, W, Ru, Rh or Ir, nor of an exchange between centres, a silylation, an addition to an oxo or a transfer of O.", "In 47 random cases with a rate, most of them small, a separate search from other random starts gave one over ten times higher in 1 (2%), by 300,000 times, and over ten times lower in 2.", "DFT refines only the potential's lowest saddle for a stage, unless that fails. "], "molecules": {"MoO2F2": {"spin": "singlet", "charges_e": ["Mo +1.10"], "dipole_D": 0.82, "symmetry_number": 2}, "HCl": {"spin": "singlet", "reacting_bonds": ["H–Cl 1.28 Å, order 0.99"], "dipole_D": 1.26, "symmetry_number": 1}, "MoO(OH)ClF2": {"spin": "singlet", "reacting_bonds": ["Mo–Cl 2.29 Å, order 1.02", "H–O 0.97 Å, order 0.94"], "charges_e": ["Mo +1.02"], "dipole_D": 2.76, "symmetry_number": 1}}, "the_parted_bond_in_the_product": "H–Cl 3.16 Å, order 0.00", "reaction_enthalpy_at_298_K_kJ_mol": {"ωB97M-V": -21.8, "PW6B95-D3(BJ)": -25.4, "PBE0-D3(BJ)": -29.0, "r²SCAN-D4": -38.2, "CCSD(T)": -8.1, "range": "30.1 kJ/mol, 123% of their mean size", "signs": "agree"}, "of_which_zero_point_kJ_mol": 12.8, "reaction_entropy_at_298_K_J_mol_K": -130.1, "ωB97M-V_reaction_free_energy_at_1_bar_kJ_mol": {"100 °C": 27.0, "200 °C": 40.3, "300 °C": 53.4, "400 °C": 66.5}, "paths": [{"whole_spin": "singlet", "tries": 192, "path": "The lowest found. A lower one may exist.", "stages": [{"saddle_between": "the reactants' complex and the product, by descents in DFT", "imaginary_mode_cm-1": "987i", "enthalpy_over_the_free_reactants_at_298_K_kJ_mol": {"ωB97M-V": 53.3, "PW6B95-D3(BJ)": 53.3, "PBE0-D3(BJ)": 42.8, "r²SCAN-D4": 32.6, "CCSD(T)": 58.8, "range": "26.2 kJ/mol, 54% of their mean size", "signs": "agree"}, "of_which_zero_point_kJ_mol": 1.3, "entropy_at_298_K_J_mol_K": -143.6, "parting": ["H–Cl 1.62 Å, order 0.43"], "forming": ["Mo–Cl 2.70 Å, order 0.55", "H–O 1.18 Å, order 0.48"], "charge_on_the_first_reactants_atoms_e": 0.15, "structure_Å": "Mo 0.00 0.00 0.00; F -0.22 0.76 1.64; F -1.48 -0.64 -0.84; O 1.19 0.75 -1.04; O 0.75 -1.40 0.41; Cl -0.92 2.38 -0.88; H 0.51 1.70 -1.22"}]}], "rates": {"°C": [100, 200, 300, 400], "log10_rate_constant_cm3_per_molecule_and_s": {"ωB97M-V": [-21.1, -19.5, -18.4, -17.6], "PW6B95-D3(BJ)": [-21.1, -19.5, -18.4, -17.6], "PBE0-D3(BJ)": [-19.6, -18.3, -17.4, -16.7], "r²SCAN-D4": [-18.2, -17.2, -16.5, -16.0], "CCSD(T)": [-21.9, -20.1, -18.9, -18.0], "range": [3.7, 2.9, 2.4, 2.0]}, "ωB97M-V_log10_chance_per_collision": [-11.7, -10.1, -9.1, -8.3], "ωB97M-V_limited_at_300_°C_by": "a saddle", "ωB97M-V_tunnelling_factor_at_the_highest_saddle": [2.0, 1.5, 1.3, 1.2]}, "doubts": ["A single product has to lose its energy in collisions, so at a reactor's low pressure the rate can be far lower, or the product may fall apart in another way.", "Some of these results are doubtful; see the notes after them."], "notes_on_the_results": {"doubts": ["On the potential the singlet saddle's descent towards the products stops in a strained form, about 61 kJ/mol over them. The way between the two wasn't sought, so the barrier may be higher."]}, "run_times": ["search over shapes, conformers and spins, with the learned potential OrbMol-v2, 3 runs (2 to 7 atoms): 10 to 29 s each on 4 vCPUs (AMD EPYC).", "ωB97X-D3(BJ) relaxations and vibrations, and single points in four functionals, in PySCF, 2 runs (5 to 7 atoms): 117 to 644 s each on 8 vCPUs (AMD EPYC).", "ωB97X-D3(BJ) relaxations and vibrations, and single points in four functionals, in PySCF (2 atoms): 8 s on 4 vCPUs (AMD EPYC).", "search for a reaction's path, with the learned potential OrbMol-v2, 2 runs (7 atoms): 122 to 211 s each on 16 vCPUs (AMD EPYC).", "ωB97X-D3(BJ) saddle search and vibrations, and single points in four functionals, in PySCF (7 atoms): 1,350 s on 8 vCPUs (AMD EPYC).", "CCSD(T) in a triple-zeta basis, and MP2 in that and a quadruple-zeta one, in PySCF, 3 runs (5 to 7 atoms): 209 to 722 s each on 8 vCPUs (AMD EPYC, Intel Xeon).", "CCSD(T) in a triple-zeta basis, and MP2 in that and a quadruple-zeta one, in PySCF (2 atoms): 4 s on 4 vCPUs (AMD EPYC)."]}